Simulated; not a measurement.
{"reaction": "SiH2Cl2 + CH3OH → SiH2ClOCH3 + HCl", "what": "Protolysis in the gas: the CH3O of CH3OH takes the place of Cl on Si, and that leaves with its H.", "about": "One reaction of two uncharged molecules in the gas. The first is a precursor for atomic layer or chemical vapour deposition, a fragment of one or the product of its earlier exchanges, and the other a co-reactant, etchant, by-product or radical that it may meet. Such reactions run where doses overlap, and are only analogues of those on a surface. The reaction was listed by rule, so the same pair may react faster in another way, and its molecules may never have been made. Each is taken as a monomer, though some, such as BH3 and many of Al's, dimerise. Formulas show which atoms are joined, and no multiple bonds.", "method": {"program": "PySCF 2.15.1, in Gaussian basis sets with density fitting. Elements beyond Kr have scalar-relativistic core potentials, and lighter ones no relativity.", "search": "The learned potential OrbMol-v2 searched each molecule's shapes, conformers and spins. It sought the path from random guesses with the bonds half made, and by drawing the free molecules together, and followed each saddle down on both sides. Isomers of one complex are taken to interconvert freely.", "structures": "The lowest few forms of each molecule and the lowest path's saddles were relaxed in ωB97X-D3(BJ), in def2-TZVP with def2-SVP on C and H. So were that path's intermediates, and the reactants' complex and the deepest one where the potential binds them by over 34 kJ/mol, in one whole spin. That functional also gave the harmonic vibrations (by finite differences), the dipoles, the Mayer bond orders and the Hirshfeld charges, whose free atoms are spherical, spin-restricted Hartree–Fock ones.", "energies": "Single points on those structures in def2-TZVPD, with no counterpoise correction. ωB97M-V is the main method, and each molecule has the spin that is lowest in it. Open shells are unrestricted, and so is a singlet saddle, pair's complex or molecule with a partly filled d shell, where ωB97X-D3(BJ) finds that lower. Those states were tested for stability only in that functional, from which the others start. The d⁰ molecules of Cr, Ru and Os were tested too, unless a doubt says otherwise, but are taken as open shells only where all four functionals prefer that by 8 kJ/mol or more, since exact exchange favours it. Other singlet molecules are restricted and untested. r²SCAN has no exact exchange, and usually puts barriers too low. Spin–orbit coupling is left out, but for the levels of free O, OH and halogen atoms, which are from separate first-order PBE0 runs in our DFT code.", "CCSD(T)": "On restricted Hartree–Fock orbitals with a frozen core, in def2-TZVPP, plus MP2's change on going to def2-QZVPP. It isn't extrapolated to a complete basis. Transition metals' outer s and p shells, and the d shells of Ga to Br and In to I, are correlated in these valence bases with no counterpoise correction, which overbinds their saddles and complexes (by up to 26 kJ/mol, or 39%, in a few tests in MP2).", "thermal_terms": "Ideal gases at 1 bar, of rigid rotors with unscaled harmonic vibrations, each in one conformer. The entropy of modes under about 100 cm⁻¹ is damped by Grimme's formula. All the methods share these terms.", "rates": "Transition-state theory from the free reactants over each saddle, with Eckart's tunnelling. That is in series with their meeting, as hard spheres 5 Å across, and with the products' parting, by detailed balance with such a meeting (or for a single product, with its falling apart at kT/h). They're forward rates, in the limit of high pressure, with any complex in a steady state. An error of 10 kJ/mol changes one eightfold at 300 °C. The shared entropies' error can be tenfold too, and isn't in the spread."}, "known_errors": ["Against measurements on small molecules, ωB97M-V missed three of our five marks. Its reaction enthalpies are off by 7 kJ/mol on average (8%) in 27 cases with no transition metal, which passed, and by 20 (24%) in 14 with one, which missed. Its 16 rates of abstraction are off threefold on average, which passed. Its 12 other rates are off twentyfold, and their changes between like cases by 106%, which missed. The worst are its only two of transition metals: Ti(NMe2)4 with NH3 is ten million times too slow, for no known reason, and Fe(CO)4 with H2, which changes spin, 20,000 times too fast. Its 20 activation energies are off by 7 kJ/mol (42%), which missed. In that order CCSD(T), which lacks that Ti case, is off by 6%, 16%, elevenfold, eightfold and 21%. Four more cases have no calculated rate. Nearly all the rates are of silanes and germanes, and none is of Mo, W, Ru, Rh or Ir, nor of an exchange between centres, a silylation, an addition to an oxo or a transfer of O.", "In 47 random cases with a rate, most of them small, a separate search from other random starts gave one over ten times higher in 1 (2%), by 300,000 times, and over ten times lower in 2.", "DFT refines only the potential's lowest saddle for a stage, unless that fails. "], "molecules": {"SiH2Cl2": {"spin": "singlet", "reacting_bonds": ["Si–Cl 2.04 Å, order 1.18"], "charges_e": ["Si +0.35"], "dipole_D": 1.23, "symmetry_number": 2}, "CH3OH": {"spin": "singlet", "reacting_bonds": ["H–O 0.96 Å, order 0.98"], "dipole_D": 1.78, "symmetry_number": 1}, "SiH2ClOCH3": {"spin": "singlet", "reacting_bonds": ["Si–O 1.63 Å, order 1.20"], "charges_e": ["Si +0.41"], "dipole_D": 1.58, "symmetry_number": 1}, "HCl": {"spin": "singlet", "reacting_bonds": ["H–Cl 1.28 Å, order 0.99"], "dipole_D": 1.26, "symmetry_number": 1}}, "reaction_enthalpy_at_298_K_kJ_mol": {"ωB97M-V": -16.3, "PW6B95-D3(BJ)": -13.6, "PBE0-D3(BJ)": -9.7, "r²SCAN-D4": -15.0, "CCSD(T)": -18.5, "range": "8.8 kJ/mol, 60% of their mean size", "signs": "agree"}, "of_which_zero_point_kJ_mol": -8.9, "reaction_entropy_at_298_K_J_mol_K": -6.9, "ωB97M-V_reaction_free_energy_at_1_bar_kJ_mol": {"100 °C": -13.4, "200 °C": -12.3, "300 °C": -11.3, "400 °C": -10.3}, "paths": [{"whole_spin": "singlet", "tries": 192, "path": "The lowest found. A lower one may exist.", "stages": [{"saddle_between": "the reactants' complex and the products' complex, by descents in DFT", "imaginary_mode_cm-1": "189i", "enthalpy_over_the_free_reactants_at_298_K_kJ_mol": {"ωB97M-V": 34.7, "PW6B95-D3(BJ)": 36.8, "PBE0-D3(BJ)": 31.4, "r²SCAN-D4": 27.6, "CCSD(T)": 40.2, "range": "12.6 kJ/mol, 37% of their mean size", "signs": "agree"}, "of_which_zero_point_kJ_mol": 1.1, "entropy_at_298_K_J_mol_K": -161.0, "parting": ["Si–Cl 2.58 Å, order 0.49", "H–O 1.07 Å, order 0.64"], "forming": ["Si–O 1.78 Å, order 0.78", "H–Cl 1.73 Å, order 0.36"], "charge_on_the_first_reactants_atoms_e": -0.24, "structure_Å": "Cl 0.00 0.00 0.00; Si 1.40 -1.13 1.07; H 1.29 -2.43 0.41; H 2.58 -0.27 1.04; Cl 2.78 -2.46 2.81; C -0.83 -1.44 2.81; H -1.44 -0.78 2.18; H -0.97 -2.49 2.51; H -1.08 -1.30 3.87; O 0.55 -1.06 2.63; H 1.27 -1.66 3.15"}]}], "rates": {"°C": [100, 200, 300, 400], "log10_rate_constant_cm3_per_molecule_and_s": {"ωB97M-V": [-19.7, -18.5, -17.7, -17.2], "PW6B95-D3(BJ)": [-20.0, -18.8, -17.9, -17.3], "PBE0-D3(BJ)": [-19.2, -18.2, -17.4, -16.9], "r²SCAN-D4": [-18.7, -17.8, -17.1, -16.6], "CCSD(T)": [-20.5, -19.1, -18.2, -17.6], "range": [1.8, 1.3, 1.1, 1.0]}, "ωB97M-V_log10_chance_per_collision": [-10.4, -9.2, -8.5, -7.9], "ωB97M-V_limited_at_300_°C_by": "a saddle", "ωB97M-V_tunnelling_factor_at_the_highest_saddle": [1.0, 1.0, 1.0, 1.0]}, "doubts": ["Some of these results are doubtful; see the notes after them."], "notes_on_the_results": {"doubts": ["On the potential the singlet saddle's descent towards the reactants stops in a strained form, about 30 kJ/mol over them. The way between the two wasn't sought, so the barrier may be higher."]}, "run_times": ["search over shapes, conformers and spins, with the learned potential OrbMol-v2, 4 runs (2 to 9 atoms): 10 to 17 s each on 4 vCPUs (AMD EPYC, Intel Xeon).", "ωB97X-D3(BJ) relaxations and vibrations, and single points in four functionals, in PySCF, 4 runs (2 to 9 atoms): 8 to 140 s each on 4 vCPUs (AMD EPYC).", "search for a reaction's path, with the learned potential OrbMol-v2, 2 runs (11 atoms): 215 to 310 s each on 16 vCPUs (AMD EPYC).", "ωB97X-D3(BJ) saddle search and vibrations, and single points in four functionals, in PySCF (11 atoms): 831 s on 8 vCPUs (AMD EPYC).", "CCSD(T) in a triple-zeta basis, and MP2 in that and a quadruple-zeta one, in PySCF, 2 runs (9 to 11 atoms): 171 to 651 s each on 8 vCPUs (AMD EPYC).", "CCSD(T) in a triple-zeta basis, and MP2 in that and a quadruple-zeta one, in PySCF, 3 runs (2 to 6 atoms): 4 to 63 s each on 4 vCPUs (AMD EPYC)."]}